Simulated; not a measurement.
{"material": "amorphous Si₈₅Mg₁₅ oxynitride with 19% N", "family": "silicate, aluminate and oxynitride glasses", "design": {"Al": 0, "Mg": 15, "Sr": 0, "La": 0, "Y": 0, "Sc": 0, "Ta": 0, "Ti": 0, "nitrogen": 19}, "nominal_atomic_percent": {"Si": 31.6, "Mg": 5.58, "O": 50.88, "N": 11.94}, "method": "One small cell of this glass, which a learned potential quenched from the melt. r²SCAN in the DFT code relaxed the atoms without spin, in a cell whose volume the potential had set, and HSE06 was run on the result. A gap lies between a cell's highest filled and lowest empty levels at Γ, so tail and defect states count. The formation energy is from the elements' crystals and O₂ and N₂ molecules, with no correction. The quench is many orders of magnitude faster than any real melt's, and the glass has no hydrogen or pores, so a deposited film may be denser or lighter. This composition may crystallise, unmix or lose nitrogen when it is really melted.", "check_against_measurements": "None of these values has been checked against measurements.", "atoms_in_the_cell": {"Mg": 4, "N": 10, "O": 41, "Si": 26}, "shows_crystalline_order": false, "formation_energy_ev_per_atom": -2.473, "r2scan_gap_ev": 3.077, "hse06_gap_ev": 4.03, "relaxation": {"converged": true, "steps": 8, "energy_change_ev": -0.155, "largest_force_left_ev_per_angstrom": 0.035}, "structure_from_the_learned_potential": {"cubic_cell_side_angstrom": 10.271, "positions_angstrom": {"Mg": [[7.289, 7.518, 7.399], [4.93, 6.602, 5.077], [0.098, 6.297, 5.117], [6.825, 0.272, 4.85]], "N": [[9.218, 2.049, 9.649], [3.947, 4.882, 5.356], [2.144, 10.099, 5.58], [1.135, 4.432, 4.99], [4.088, 8.287, 4.347], [8.509, 1.423, 4.778], [0.671, 5.069, 2.251], [2.709, 3.756, 2.462], [7.721, 4.714, 1.823], [7.412, 10.216, 9.911]], "O": [[5.076, 2.908, 3.691], [8.805, 0.88, 1.972], [9.568, 6.392, 0.623], [9.874, 9.647, 9.809], [5.61, 2.823, 6.176], [8.551, 7.569, 8.973], [5.612, 0.921, 8.01], [0.897, 6.739, 8.836], [7.147, 3.875, 9.492], [7.977, 8.257, 1.236], [6.371, 6.977, 2.895], [8.497, 6.904, 5.862], [9.325, 4.881, 8.746], [3.339, 9.131, 1.912], [8.538, 2.996, 7.17], [9.14, 0.524, 7.403], [5.119, 3.902, 1.244], [3.585, 6.919, 8.832], [5.529, 6.816, 6.925], [4.687, 10.217, 10.242], [7.852, 8.894, 3.807], [7.351, 9.163, 6.222], [3.85, 8.886, 7.104], [0.046, 2.739, 3.138], [1.272, 0.741, 8.29], [5.83, 8.511, 8.725], [2.369, 4.811, 7.631], [4.087, 1.411, 1.942], [3.073, 6.546, 2.257], [4.886, 0.369, 5.53], [2.392, 5.18, 0.037], [6.451, 4.941, 4.494], [0.578, 1.959, 6.146], [8.823, 6.116, 3.418], [1.856, 6.704, 5.95], [10.015, 8.807, 5.319], [6.888, 2.154, 1.037], [5.891, 9.645, 2.306], [1.499, 8.214, 3.556], [3.246, 1.799, 6.992], [0.421, 0.257, 3.487]], "Si": [[2.377, 5.153, 5.947], [6.696, 3.742, 0.805], [5.88, 10.108, 9.184], [4.489, 10.182, 1.564], [6.992, 8.457, 2.492], [5.185, 3.884, 4.987], [9.208, 1.761, 6.287], [1.794, 1.077, 6.76], [1.185, 3.87, 3.429], [0.988, 9.443, 4.499], [3.718, 9.377, 5.556], [4.211, 2.986, 2.312], [9.691, 6.34, 9.302], [8.453, 8.871, 10.07], [8.564, 3.421, 8.745], [2.313, 5.891, 8.835], [3.04, 7.992, 3.045], [9.356, 5.484, 1.934], [8.143, 1.275, 0.543], [4.813, 1.531, 6.741], [8.445, 8.425, 5.303], [2.28, 5.236, 1.652], [4.612, 7.714, 7.898], [9.99, 0.682, 8.794], [9.509, 1.362, 3.393], [7.235, 5.602, 3.226]]}}, "structure_relaxed_by_dft": {"cubic_cell_side_angstrom": 10.271, "positions_angstrom": {"Mg": [[7.275, 7.518, 7.399], [4.904, 6.583, 5.099], [0.11, 6.279, 5.22], [6.818, 0.262, 4.896]], "N": [[9.197, 2.075, 9.625], [3.929, 4.876, 5.371], [2.137, 10.095, 5.558], [1.153, 4.445, 5.01], [4.084, 8.262, 4.35], [8.499, 1.421, 4.773], [0.676, 5.064, 2.282], [2.727, 3.768, 2.501], [7.724, 4.633, 1.858], [7.42, 10.207, 9.883]], "O": [[5.104, 2.924, 3.698], [8.779, 0.93, 1.96], [9.503, 6.301, 0.622], [9.891, 9.7, 9.827], [5.613, 2.814, 6.18], [8.583, 7.586, 8.984], [5.614, 0.923, 7.995], [0.901, 6.741, 8.862], [7.158, 3.94, 9.492], [8.072, 8.309, 1.258], [6.391, 6.957, 2.811], [8.49, 6.896, 5.894], [9.34, 4.896, 8.667], [3.364, 9.113, 1.88], [8.528, 3.016, 7.148], [9.143, 0.55, 7.405], [5.124, 3.903, 1.247], [3.573, 6.926, 8.834], [5.523, 6.82, 6.938], [4.687, 0.01, 10.233], [7.805, 8.877, 3.838], [7.383, 9.164, 6.251], [3.862, 8.894, 7.094], [0.057, 2.735, 3.133], [1.279, 0.755, 8.279], [5.813, 8.519, 8.722], [2.363, 4.795, 7.657], [4.108, 1.402, 2.01], [3.068, 6.532, 2.283], [4.871, 0.375, 5.519], [2.391, 5.185, 0.051], [6.407, 4.998, 4.493], [0.569, 1.942, 6.114], [8.81, 6.1, 3.404], [1.884, 6.707, 6.01], [10.019, 8.762, 5.3], [6.845, 2.136, 0.937], [5.918, 9.619, 2.252], [1.518, 8.233, 3.528], [3.23, 1.808, 6.97], [0.397, 0.253, 3.484]], "Si": [[2.367, 5.159, 5.978], [6.686, 3.735, 0.793], [5.876, 10.11, 9.177], [4.507, 10.186, 1.557], [7.018, 8.443, 2.48], [5.164, 3.891, 5.001], [9.202, 1.77, 6.271], [1.787, 1.071, 6.736], [1.19, 3.865, 3.465], [0.978, 9.43, 4.476], [3.704, 9.365, 5.543], [4.22, 2.994, 2.334], [9.698, 6.325, 9.312], [8.487, 8.891, 10.067], [8.549, 3.451, 8.718], [2.316, 5.881, 8.843], [3.052, 7.986, 3.028], [9.361, 5.42, 1.959], [8.137, 1.283, 0.516], [4.798, 1.532, 6.732], [8.449, 8.406, 5.319], [2.276, 5.225, 1.664], [4.596, 7.714, 7.893], [10.001, 0.715, 8.781], [9.508, 1.374, 3.387], [7.228, 5.584, 3.215]]}}, "run_times": ["a learned potential's quench at 7 K/ps in LAMMPS, 4 melts to a run, 4 runs (401 to 403 atoms): 2,702 to 4,484 s each on 4 vCPUs (AMD EPYC).", "a learned potential's quench of 6 small cells in LAMMPS (81 atoms): 214 s on 4 vCPUs (AMD EPYC).", "r²SCAN relaxation, 6 runs (81 to 83 atoms): 24 to 43 s each on 16 vCPUs (Intel Xeon).", "r²SCAN single point, 6 runs (81 to 83 atoms): 7 to 12 s each on 16 vCPUs (Intel Xeon).", "HSE06 single point, 6 runs (81 to 83 atoms): 19 to 23 s each on 16 vCPUs (Intel Xeon)."]}